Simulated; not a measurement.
{"formula": "TiAgAl", "space_group": "Imma", "property": "Bader charges", "method": {"name": "r²SCAN, with Bader's analysis of the density", "program": "our DFT code", "known_error": "In our tests on over 100 crystals, our DFT code's and VASP's mean charges of an element differed by 0.01 e in the median, and by about 0.3 e at most, in perchlorates, where our DFT code's match a calculation with all the electrons."}, "notes": ["A Bader charge is not an oxidation state: in a salt it's usually smaller, and in an alloy it also counts how the atoms share the space.", "Our own script averages the atoms' charges, and gives any maximum of the density on a bond between two like atoms of a non-metal or metalloid to those atoms.", "Electrons between the atoms, as in an electride, count as an atom's unless the density has a maximum there.", "The remaining notes are on the crystal's structure and ground state.", "r²SCAN can give a metal moments that are too large, or that the real one lacks, and can choose the wrong order."], "structure": {"cell": {"a": 5.296, "b": 5.244, "c": 7.241}, "sites": [["Ti", "4e", 0, 0.25, 0.6292], ["Ag", "4c", 0.25, 0.25, 0.25], ["Al", "4a", 0, 0, 0]], "relaxed_in": "r²SCAN", "starting_structure": "a guess, made by putting other elements into a known structure and scaling its cell"}, "values": {"mean_charges_e": {"Ti": 1.12, "Ag": -1.68, "Al": 0.56}, "mean_basin_volumes_Å3": {"Ti": 13.5, "Ag": 23.4, "Al": 13.3}}, "ground_state": {"method": "r²SCAN", "program": "our DFT code", "energy_above_hull_meV_per_atom": 114, "magnetic_order": "ferromagnetic"}, "run_times": {"this_property": ["Our DFT code, r²SCAN single point with Bader charges (6 atoms, 10×10×10 k-mesh, spin-polarised): 31 s on 16 vCPUs (AMD EPYC)."]}}